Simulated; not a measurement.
{"formula": "K3Rh2O6", "space_group": "R-3", "property": "magnetic ground state among collinear orders", "method": {"name": "r²SCAN", "program": "dft", "known_error": "On oxides and halides that come out as metals without a U in our tests, it told rightly whether a magnet has a net moment or is an antiferromagnet in 25 of 44, and gave moments to 32 of 38 that have no magnetic order. Its competing phases and elements may have used any of our builds. Put on one zero, their energies agreed within 0.13 meV per atom in nine of ten, but about one magnetic run in fifty ended in another state."}, "notes": ["The moments are spins alone, and a site's is that within a sphere whose radius is about 0.4 of its atom's shortest bond. That holds only a third to three quarters of a 4d or 5d ion's spin.", "A label such as Rh1 counts that element's sites, in the structure's order.", "Without a U, r²SCAN can turn an insulating oxide or halide with moments into a metal.", "r²SCAN can give a metal moments that are too large, or that the real one lacks, and can choose the wrong order."], "caution": "Some of these results are doubtful; see the notes after them.", "structure": {"cell": {"a": 10.804, "c": 10.453}, "sites": [["K", "18f", 0.0263, 0.398, 0.3397], ["Rh", "3a", 0, 0, 0], ["Rh", "3b", 0, 0, 0.5], ["Rh", "6c", 0, 0, 0.2495], ["O", "18f", 0.0215, 0.148, 0.3757], ["O", "18f", 0.0305, 0.1512, 0.8754]], "relaxed_in": "r²SCAN", "starting_structure": "a guess, made by putting other elements into another crystal's structure, and relaxing or resizing it with learned potentials"}, "values": {"magnetic_order": "ferromagnetic", "kind_of_order_is_decided_in_this_method": false, "net_moment_μB_per_formula_unit": 3.0, "magnetisation_T": 0.2, "site_moments_μB": {"Rh1": 0.79, "Rh2": 0.81, "Rh3": 0.74, "O1": 0.18, "O2": 0.18}, "spin_polarisation_at_fermi_level_percent": -98, "whole_band_gap_of_the_insulating_spin_eV": 2.7, "list_of_orders": [{"order": "parallel spins", "energy_meV_per_magnetic_atom": 0}, {"order": "spins opposed in none of the Rh1–Rh3 pairs at 2.60 Å, none of the Rh1–Rh2 pairs at 5.22 Å, 2/3 of the Rh2–Rh3 pairs at 6.30 Å and 2/3 of the Rh1–Rh2 pairs at 6.48 Å", "energy_meV_per_magnetic_atom": 2.6}, {"order": "spins opposed in half of the Rh1–Rh3 pairs at 2.60 Å, all of the Rh1–Rh2 pairs at 5.22 Å, half of the Rh2–Rh3 pairs at 6.30 Å and all of the Rh1–Rh2 pairs at 6.48 Å", "energy_meV_per_magnetic_atom": 23}, {"order": "spins opposed in all of the Rh1–Rh3 pairs at 2.60 Å, all of the Rh1–Rh2 pairs at 5.22 Å, 2/3 of the Rh2–Rh3 pairs at 6.30 Å and 1/3 of the Rh1–Rh2 pairs at 6.48 Å (0.2 to 0.8 μB on Rh)", "energy_meV_per_magnetic_atom": 57}]}, "ground_state": {"method": "r²SCAN", "program": "dft", "energy_above_hull_meV_per_atom": 0}, "notes_on_the_results": {"notes": ["By their coarse meshes of k-points, the list's energies can be several meV off.", "The polarisation is averaged over about 0.1 eV, and is negative since it favours the minority spin.", "The magnetic order is undecided, since an order that lay near or below parallel spins in rougher runs has no final run on this structure. The values are for the lowest that has one.", "This is the lowest state found from 13 collinear starts. The list's distances and energies, per Rh, are from rougher runs with fewer k-points, on the structure to which parallel spins first relaxed. With the full k-points, and relaxed only where that promised a gain, the best other state of short period lies 16.7 meV per Rh higher. An order that turns over less often, as with two layers up and two down, or unevenly, as with one spin in four, lies closer to parallel spins, at +11.7 meV per Rh with the full k-points, but isn't counted as the best other state. At least one more order whose period is longer than the shortest in its direction lies closer too, and isn't counted either. The list leaves out further states, from +24 up.", "Parallel spins gain 13.1 meV per Rh by a distortion that changes the crystal's symmetry, to which an opposed order led.", "A distortion to a lower symmetry shifts atoms by up to 0.03 Å, which is averaged out in the structure that is given.", "Another order, which lay 2.6 meV per Rh above parallel spins in the rougher runs, has no final run on this state's structure. So their lead may be smaller.", "It is a half-metal, with its gap in the majority spin.", "The ground state leaves out spin–orbit coupling, which is strong on Rh, and can change or remove the moments, and with them the order and any gap."]}}